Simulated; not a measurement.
{"formula": "Sr2LaCu6", "space_group": "P6/mmm", "property": "plasma frequency and Fermi velocity", "method": {"name": "r²SCAN", "program": "The DFT code and BoltzTraP2 26.3.1", "known_error": "In our tests on 28 metals, its plasma frequencies missed the measured ones by 13% in the median and were mostly too high, most of all in the magnets Fe and FeSn, at 1.7 and 2.6 times the measured."}, "notes": ["BoltzTraP2 interpolated the bands from 629 irreducible k-points. The sums over the Fermi surface are at 300 K, without spin–orbit coupling. The plasma frequency is Drude's, unscreened. All electrons are taken to have one mean free path λ, which isn't calculated. Correlations that make electrons heavier are left out."], "structure": {"cell": {"a": 7.381, "c": 4.113}, "sites": [["Sr", "2c", "1/3", "2/3", 0], ["La", "1a", 0, 0, 0], ["Cu", "6k", 0.3305, 0, 0.5]], "relaxed_in": "r²SCAN", "starting_structure": "a guess, made by putting other elements into a known structure and scaling its cell"}, "values": {"plasma_frequency_eV": 4.39, "rms_fermi_velocity_1e5_m_per_s": 5.19, "resistivity_times_mean_free_path_1e-16_ohm_m2": 14.7, "lowest_plasma_frequency_eV": 3.81, "highest_plasma_frequency_eV": 4.65, "resistivity_times_mean_free_path_along_best_axis_1e-16_ohm_m2": 13.9, "resistivity_times_mean_free_path_along_worst_axis_1e-16_ohm_m2": 16.4}, "ground_state": {"method": "r²SCAN", "program": "dft", "energy_above_hull_meV_per_atom": 44, "magnetic_order": "none"}, "notes_on_the_results": {"notes": ["The plasma frequency is 4.65 eV in the ab plane and 3.81 along c, with a root mean square of 4.39. On their own k-mesh, these sums have 0.59 states per eV and atom at the Fermi level.", "The resistivity times λ is 13.9 × 10⁻¹⁶ Ω m² in the ab plane and 16.4 along c, with a harmonic mean of 14.7."]}, "run_times": {"this_property": ["r²SCAN single point with band energies, 2 runs (9 atoms, 270 k-points): 22 s (bands at 48 k-points) and 32 s (bands at 108 k-points) on 4 vCPUs (AMD EPYC).", "r²SCAN single point with band energies, 5 runs (9 atoms, 270 k-points): from 13 s (bands at 252 k-points) to 25 s (bands at 629 k-points) on 16 vCPUs (AMD EPYC), summing to 84 s.", "BoltzTraP2, band interpolation and Boltzmann transport, 4 runs (9 atoms, 5 bands): from 9 s (48 irreducible k-points) to 12 s (629 irreducible k-points) on 4 vCPUs (AMD EPYC), summing to 45 s.", "Together these used 29 vCPU-minutes."]}}